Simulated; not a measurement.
{"series": "Adsorption of Hf(NMe2)4 on metals with adsorbed O", "what_changes": "the metal, with its usual cover of O", "about": "These values are gathered from the members' own records, and the series may have further members that aren't given here. A pair of members is compared in the methods that have both. The methods disagree on it if two put it in opposite orders, each by more than any stated margin, and it's otherwise too close to tell if one is within that margin. Signs are counted likewise. A percentage is null where the mean size is within the margin. Agreement between methods doesn't show that they're right.", "quantities": [{"quantity": "adsorption energy, in eV", "methods_and_checks": ["Plane-wave PAW DFT, with one adsorbate in a periodic slab's cell. A learned potential proposed the poses, r²SCAN+rVV10 relaxed the best, and the other functionals took its lowest structure, which they relaxed again on metals and left as it was elsewhere, so another form may be lower in them. Each value is for the lowest structure found in which the adsorbate stays whole, counted from the clean slab and the free adsorbate, and is negative for binding. A member that reacted in every start, or in effect in its lowest structure, is missing. Reactions weren't searched for and no barrier was calculated, so a member with no remark on a lower product may be only metastable too. Members can also differ in their cell, as each one's coverage shows, and unlike surfaces in their slab's thickness and in how fully they're ended."], "members": [{"member": "Mo(110), with half a layer of O in threefold hollows (2×1)", "note": "0.9 per nm²; Hf bonded to the surface's O at 2.18 Å, with 1 Hf–N bond much stretched; the search also met a lower product of a reaction, at -3.79 eV in r²SCAN+rVV10; its class is unchecked against measurements; its own record has a doubt", "r²SCAN+rVV10": -3.36, "rev-vdW-DF2": -2.78, "vdW-DF2": -2.11}, {"member": "Ru(0001), with a quarter layer of O in hcp hollows (2×2)", "note": "1.0 per nm²; Hf bonded to the surface's O at 2.17 Å; its class is unchecked against measurements", "r²SCAN+rVV10": -3.23, "rev-vdW-DF2": -2.67, "vdW-DF2": -1.83}, {"member": "W(110), with half a layer of O in threefold hollows (2×1)", "note": "0.9 per nm²; Hf bonded to the surface's O at 2.20 Å, with 1 Hf–N bond much stretched; the search also met a lower product of a reaction, at -3.30 eV in r²SCAN+rVV10; its class is unchecked against measurements; its own record has a doubt", "r²SCAN+rVV10": -3.05, "rev-vdW-DF2": -2.48, "vdW-DF2": -1.76}, {"member": "Ir(111), with a quarter layer of O in fcc hollows (2×2)", "note": "1.0 per nm²; Hf bonded to the surface's Ir at 2.79 Å; its class is unchecked against measurements", "r²SCAN+rVV10": -3.8, "rev-vdW-DF2": -3.12, "vdW-DF2": -2.13}, {"member": "Pt(111), with a quarter layer of O in fcc hollows (2×2)", "note": "0.9 per nm²; Hf bonded to the surface's O at 1.91 Å, with 1 Hf–N bond much stretched, with 2 Pt–O bonds of the slab opened; the search also met a lower product of a reaction, at -3.95 eV in r²SCAN+rVV10; its class is unchecked against measurements; its own record has a doubt", "r²SCAN+rVV10": -3.27, "rev-vdW-DF2": -2.68, "vdW-DF2": -2.12}], "agreement": {"margin": 0.05, "all methods": {"on_each_member's_sign": {"agree": 5, "disagree": 0}, "on_each_pair's_order": {"agree": 6, "disagree": 0, "too_close_to_tell": 4}}, "rev-vdW-DF2 against r²SCAN+rVV10": {"on_each_member's_sign": {"agree": 5, "disagree": 0}, "on_each_pair's_order": {"agree": 9, "disagree": 0, "too_close_to_tell": 1}, "mean_difference": 0.596, "mean_absolute_difference_as_percent_of_the_mean_size": 17.8, "mean_absolute_difference_in_changes_between_members_as_percent_of_their_mean_size": 16.0}, "vdW-DF2 against r²SCAN+rVV10": {"on_each_member's_sign": {"agree": 5, "disagree": 0}, "on_each_pair's_order": {"agree": 6, "disagree": 0, "too_close_to_tell": 4}, "mean_difference": 1.35, "mean_absolute_difference_as_percent_of_the_mean_size": 40.5, "mean_absolute_difference_in_changes_between_members_as_percent_of_their_mean_size": 73.0}}}]}